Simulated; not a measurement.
{"series": "Adsorption of the compounds MCl4 on chlorinated rutile TiO₂(110), with 2.6 terminal Cl and 2.6 bridging Cl per nm², beyond DFT", "what_changes": "the central atom M", "about": "These values are gathered from the members' own records, and the series may have further members that aren't given here. A pair of members is compared in the methods that have both. The methods disagree on it if two put it in opposite orders, each by more than any stated margin, and it's otherwise too close to tell if one is within that margin. Signs are counted likewise. A percentage is null where the mean size is within the margin. Agreement between methods doesn't show that they're right.", "quantities": [{"quantity": "adsorption energy, in eV", "methods_and_checks": ["Plane-wave PAW DFT, with one adsorbate in a periodic slab's cell. A learned potential proposed the poses, r²SCAN+rVV10 relaxed the best, and the other functionals took its lowest structure, which they relaxed again on metals and left as it was elsewhere, so another form may be lower in them. Each value is for the lowest structure found in which the adsorbate stays whole, counted from the clean slab and the free adsorbate, and is negative for binding. A member that reacted in every start, or in effect in its lowest structure, is missing. Reactions weren't searched for and no barrier was calculated, so a member with no remark on a lower product may be only metastable too. Members can also differ in their cell, as each one's coverage shows, and unlike surfaces in their slab's thickness and in how fully they're ended. The methods beyond DFT are single points on r²SCAN+rVV10's structures. The RPA takes the whole slab and PBEsol's orbitals, and rSE adds renormalised single excitations. A CCSD(T)-corrected value is RPA+rSE's on the slab, or failing that r²SCAN+rVV10's, plus CCSD(T)'s difference from it on a capped cluster."], "members": [{"member": "SiCl4", "note": "0.9 per nm²; Cl partly bonded to the surface's Ti at 3.10 Å; in r²SCAN+rVV10 its class is unchecked against measurements; in RPA+rSE its class is unchecked against measurements", "RPA+rSE": -0.58, "RPA": -0.43, "r²SCAN+rVV10": -0.55, "rev-vdW-DF2": -0.46, "RPBE-D3": -0.46, "HSE06-D3": -0.74, "ωB97M-V": -0.63}, {"member": "TiCl4", "note": "0.9 per nm²; Cl bonded to the surface's Ti at 2.55 Å; in r²SCAN+rVV10 its class is unchecked against measurements; in RPA+rSE its class is unchecked against measurements; a value beyond DFT has a doubt", "RPA+rSE": -1.01, "RPA": -0.5, "r²SCAN+rVV10": -0.66, "rev-vdW-DF2": -0.46, "RPBE-D3": -0.35, "HSE06-D3": -0.9, "ωB97M-V": -0.69}, {"member": "HfCl4", "note": "0.9 per nm²; Cl bonded to the surface's Ti at 2.38 Å; in r²SCAN+rVV10 its class is unchecked against measurements; in RPA+rSE its class is unchecked against measurements; a value beyond DFT has a doubt", "RPA+rSE": -1.6, "RPA": -0.87, "r²SCAN+rVV10": -1.06, "rev-vdW-DF2": -0.81, "RPBE-D3": -0.55, "HSE06-D3": -1.33, "ωB97M-V": -1.13}], "agreement": {"margin": 0.05, "all methods": {"on_each_member's_sign": {"agree": 3, "disagree": 0}, "on_each_pair's_order": {"agree": 2, "disagree": 1}}, "RPA against RPA+rSE": {"on_each_member's_sign": {"agree": 3, "disagree": 0}, "on_each_pair's_order": {"agree": 3, "disagree": 0}, "mean_difference": 0.463, "mean_absolute_difference_as_percent_of_the_mean_size": 43.6, "mean_absolute_difference_in_changes_between_members_as_percent_of_their_mean_size": 56.9}, "r²SCAN+rVV10 against RPA+rSE": {"on_each_member's_sign": {"agree": 3, "disagree": 0}, "on_each_pair's_order": {"agree": 3, "disagree": 0}, "mean_difference": 0.307, "mean_absolute_difference_as_percent_of_the_mean_size": 28.8, "mean_absolute_difference_in_changes_between_members_as_percent_of_their_mean_size": 50.0}, "rev-vdW-DF2 against RPA+rSE": {"on_each_member's_sign": {"agree": 3, "disagree": 0}, "on_each_pair's_order": {"agree": 2, "disagree": 0, "too_close_to_tell": 1}, "mean_difference": 0.487, "mean_absolute_difference_as_percent_of_the_mean_size": 45.8, "mean_absolute_difference_in_changes_between_members_as_percent_of_their_mean_size": 65.7}, "RPBE-D3 against RPA+rSE": {"on_each_member's_sign": {"agree": 3, "disagree": 0}, "on_each_pair's_order": {"agree": 2, "disagree": 1}, "mean_difference": 0.61, "mean_absolute_difference_as_percent_of_the_mean_size": 57.4, "mean_absolute_difference_in_changes_between_members_as_percent_of_their_mean_size": 91.2}, "HSE06-D3 against RPA+rSE": {"on_each_member's_sign": {"agree": 3, "disagree": 0}, "on_each_pair's_order": {"agree": 3, "disagree": 0}, "mean_difference": 0.0733, "mean_absolute_difference_as_percent_of_the_mean_size": 16.9, "mean_absolute_difference_in_changes_between_members_as_percent_of_their_mean_size": 42.2}, "ωB97M-V against RPA+rSE": {"on_each_member's_sign": {"agree": 3, "disagree": 0}, "on_each_pair's_order": {"agree": 3, "disagree": 0}, "mean_difference": 0.247, "mean_absolute_difference_as_percent_of_the_mean_size": 26.3, "mean_absolute_difference_in_changes_between_members_as_percent_of_their_mean_size": 51.0}}}]}